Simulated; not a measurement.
{"series": "On FeCl₂(10-14), one Fe atom takes one NH₃ after another", "what_changes": "their number", "about": "These values are gathered from the members' own records, and the series may have further members that aren't given here. A pair of members is compared in the methods that have both. The methods disagree on it if two put it in opposite orders, each by more than any stated margin, and it's otherwise too close to tell if one is within that margin. Signs are counted likewise. A percentage is null where the mean size is within the margin. Agreement between methods doesn't show that they're right.", "quantities": [{"quantity": "the energy to take up the last ligand, in eV", "methods_and_checks": ["A model of a step in thermal atomic layer etching. Materials and reagents are varied systematically, so this pair needn't be a known or workable etch. Each value is the energy of its equation's right side less the left, so a large positive one is a very unfavourable step. What isn't in square brackets is a gas. Each gas is the one written molecule, though some would condense or form dimers, as those of Al and Ga do strongly. Plane-wave PAW DFT, with no zero-point terms. Learned potentials proposed the structures, r²SCAN+rVV10 converged them, and any other method is a single point on those. RPBE has no dispersion term, so can put a state that dispersion binds, as it does a large adsorbed molecule, far too high. This sort of step hasn't been checked against measurements on surfaces. With two or more ligands on the atom, one search alone can miss a far lower form. "], "members": [{"member": "1", "note": "[surface] + NH₃ → [Fe with 1 NH₃]. HSE06-D3(BJ), RPBE and rev-vdW-DF2 are less sure here. Its own record lists a doubt.", "r²SCAN+rVV10": -1.09, "HSE06-D3(BJ)": -1.04, "rev-vdW-DF2": -0.95, "RPBE": -0.59}, {"member": "2", "note": "[Fe with 1 NH₃] + NH₃ → [Fe with 2 NH₃]. With 2 NH₃, a form with a ligand on a neighbouring atom may lie lower. With 2 NH₃, 1 of the surface's own Cl has gone to a new site, and that state's energy includes this, on which the methods can differ much. HSE06-D3(BJ), RPBE and rev-vdW-DF2 are less sure here. Its own record lists a doubt.", "r²SCAN+rVV10": -0.8, "HSE06-D3(BJ)": -0.71, "rev-vdW-DF2": -0.77, "RPBE": -0.3}], "agreement": {"margin": 0.03, "all methods but RPBE": {"on_each_member's_sign": {"agree": 2, "disagree": 0}, "on_each_pair's_order": {"agree": 1, "disagree": 0}}, "all methods": {"on_each_member's_sign": {"agree": 2, "disagree": 0}, "on_each_pair's_order": {"agree": 1, "disagree": 0}}, "HSE06-D3(BJ) against r²SCAN+rVV10": {"on_each_member's_sign": {"agree": 2, "disagree": 0}, "on_each_pair's_order": {"agree": 1, "disagree": 0}, "mean_difference": 0.07, "mean_absolute_difference_as_percent_of_the_mean_size": 7.4, "mean_absolute_difference_in_changes_between_members_as_percent_of_their_mean_size": 13.8}, "rev-vdW-DF2 against r²SCAN+rVV10": {"on_each_member's_sign": {"agree": 2, "disagree": 0}, "on_each_pair's_order": {"agree": 1, "disagree": 0}, "mean_difference": 0.085, "mean_absolute_difference_as_percent_of_the_mean_size": 9.0, "mean_absolute_difference_in_changes_between_members_as_percent_of_their_mean_size": 37.9}, "RPBE against r²SCAN+rVV10": {"on_each_member's_sign": {"agree": 2, "disagree": 0}, "on_each_pair's_order": {"agree": 1, "disagree": 0}, "mean_difference": 0.5, "mean_absolute_difference_as_percent_of_the_mean_size": 52.9, "mean_absolute_difference_in_changes_between_members_as_percent_of_their_mean_size": 0.0}}}, {"quantity": "the energy for the atom to leave with its ligands, in eV", "methods_and_checks": ["A model of a step in thermal atomic layer etching. Materials and reagents are varied systematically, so this pair needn't be a known or workable etch. Each value is the energy of its equation's right side less the left, so a large positive one is a very unfavourable step. What isn't in square brackets is a gas. Each gas is the one written molecule, though some would condense or form dimers, as those of Al and Ga do strongly. Plane-wave PAW DFT, with no zero-point terms. Learned potentials proposed the structures, r²SCAN+rVV10 converged them, and any other method is a single point on those. RPBE has no dispersion term, so can put a state that dispersion binds, as it does a large adsorbed molecule, far too high. This sort of step hasn't been checked against measurements on surfaces. With two or more ligands on the atom, one search alone can miss a far lower form. "], "members": [{"member": "1", "note": "[Fe with 1 NH₃] → [vacancy] + FeCl₂(NH₃). HSE06-D3(BJ), RPBE and rev-vdW-DF2 are less sure here. Its own record lists a doubt.", "r²SCAN+rVV10": 2.19, "HSE06-D3(BJ)": 3.38, "rev-vdW-DF2": 1.29, "RPBE": -0.14}, {"member": "2", "note": "[Fe with 2 NH₃] → [vacancy] + FeCl₂(NH₃)₂. With 2 NH₃, a form with a ligand on a neighbouring atom may lie lower. With 2 NH₃, 1 of the surface's own Cl has gone to a new site, and that state's energy includes this, on which the methods can differ much. HSE06-D3(BJ), RPBE and rev-vdW-DF2 are less sure here. Its own record lists a doubt.", "r²SCAN+rVV10": 2.12, "HSE06-D3(BJ)": 3.21, "rev-vdW-DF2": 1.3, "RPBE": -0.38}], "agreement": {"margin": 0.03, "all methods but RPBE": {"on_each_member's_sign": {"agree": 2, "disagree": 0}, "on_each_pair's_order": {"agree": 0, "disagree": 0, "too_close_to_tell": 1}}, "all methods": {"on_each_member's_sign": {"agree": 0, "disagree": 2}, "on_each_pair's_order": {"agree": 0, "disagree": 0, "too_close_to_tell": 1}}, "HSE06-D3(BJ) against r²SCAN+rVV10": {"on_each_member's_sign": {"agree": 2, "disagree": 0}, "on_each_pair's_order": {"agree": 1, "disagree": 0}, "mean_difference": 1.14, "mean_absolute_difference_as_percent_of_the_mean_size": 52.9, "mean_absolute_difference_in_changes_between_members_as_percent_of_their_mean_size": 142.9}, "rev-vdW-DF2 against r²SCAN+rVV10": {"on_each_member's_sign": {"agree": 2, "disagree": 0}, "on_each_pair's_order": {"agree": 0, "disagree": 0, "too_close_to_tell": 1}, "mean_difference": -0.86, "mean_absolute_difference_as_percent_of_the_mean_size": 39.9, "mean_absolute_difference_in_changes_between_members_as_percent_of_their_mean_size": 114.3}, "RPBE against r²SCAN+rVV10": {"on_each_member's_sign": {"agree": 0, "disagree": 2}, "on_each_pair's_order": {"agree": 1, "disagree": 0}, "mean_difference": -2.42, "mean_absolute_difference_as_percent_of_the_mean_size": 112.1, "mean_absolute_difference_in_changes_between_members_as_percent_of_their_mean_size": 242.9}}}, {"quantity": "the energy of the whole removal from this site, in eV", "methods_and_checks": ["A model of a step in thermal atomic layer etching. Materials and reagents are varied systematically, so this pair needn't be a known or workable etch. Each value is the energy of its equation's right side less the left, so a large positive one is a very unfavourable step. What isn't in square brackets is a gas. Each gas is the one written molecule, though some would condense or form dimers, as those of Al and Ga do strongly. Plane-wave PAW DFT, with no zero-point terms. Learned potentials proposed the structures, r²SCAN+rVV10 converged them, and any other method is a single point on those. RPBE has no dispersion term, so can put a state that dispersion binds, as it does a large adsorbed molecule, far too high. This sort of step hasn't been checked against measurements on surfaces. With two or more ligands on the atom, one search alone can miss a far lower form. "], "members": [{"member": "1", "note": "[surface] + NH₃ → [vacancy] + FeCl₂(NH₃). HSE06-D3(BJ), RPBE and rev-vdW-DF2 are less sure here. Its own record lists a doubt.", "r²SCAN+rVV10": 1.1, "HSE06-D3(BJ)": 2.34, "rev-vdW-DF2": 0.34, "RPBE": -0.73}, {"member": "2", "note": "[surface] + 2 NH₃ → [vacancy] + FeCl₂(NH₃)₂. HSE06-D3(BJ), RPBE and rev-vdW-DF2 are less sure here. Its own record lists a doubt.", "r²SCAN+rVV10": 0.23, "HSE06-D3(BJ)": 1.46, "rev-vdW-DF2": -0.42, "RPBE": -1.26}], "agreement": {"margin": 0.03, "all methods but RPBE": {"on_each_member's_sign": {"agree": 1, "disagree": 1}, "on_each_pair's_order": {"agree": 1, "disagree": 0}}, "all methods": {"on_each_member's_sign": {"agree": 0, "disagree": 2}, "on_each_pair's_order": {"agree": 1, "disagree": 0}}, "HSE06-D3(BJ) against r²SCAN+rVV10": {"on_each_member's_sign": {"agree": 2, "disagree": 0}, "on_each_pair's_order": {"agree": 1, "disagree": 0}, "mean_difference": 1.23, "mean_absolute_difference_as_percent_of_the_mean_size": 185.7, "mean_absolute_difference_in_changes_between_members_as_percent_of_their_mean_size": 1.1}, "rev-vdW-DF2 against r²SCAN+rVV10": {"on_each_member's_sign": {"agree": 1, "disagree": 1}, "on_each_pair's_order": {"agree": 1, "disagree": 0}, "mean_difference": -0.705, "mean_absolute_difference_as_percent_of_the_mean_size": 106.0, "mean_absolute_difference_in_changes_between_members_as_percent_of_their_mean_size": 12.6}, "RPBE against r²SCAN+rVV10": {"on_each_member's_sign": {"agree": 0, "disagree": 2}, "on_each_pair's_order": {"agree": 1, "disagree": 0}, "mean_difference": -1.66, "mean_absolute_difference_as_percent_of_the_mean_size": 249.6, "mean_absolute_difference_in_changes_between_members_as_percent_of_their_mean_size": 39.1}}}, {"quantity": "the energy of the whole removal from the bulk crystal, in eV", "methods_and_checks": ["A model of a step in thermal atomic layer etching. Materials and reagents are varied systematically, so this pair needn't be a known or workable etch. Each value is the energy of its equation's right side less the left, so a large positive one is a very unfavourable step. What isn't in square brackets is a gas. Each gas is the one written molecule, though some would condense or form dimers, as those of Al and Ga do strongly. Plane-wave PAW DFT, with no zero-point terms. Learned potentials proposed the structures, r²SCAN+rVV10 converged them, and any other method is a single point on those. RPBE has no dispersion term, so can put a state that dispersion binds, as it does a large adsorbed molecule, far too high. This sort of step hasn't been checked against measurements on surfaces. With two or more ligands on the atom, one search alone can miss a far lower form. "], "members": [{"member": "1", "note": "[Fe's share of the crystal] + NH₃ → FeCl₂(NH₃). Its own record lists a doubt.", "r²SCAN+rVV10": 0.85, "HSE06-D3(BJ)": 1.04, "rev-vdW-DF2": 0.71, "RPBE": -0.24}, {"member": "2", "note": "[Fe's share of the crystal] + 2 NH₃ → FeCl₂(NH₃)₂. Its own record lists a doubt.", "r²SCAN+rVV10": -0.02, "HSE06-D3(BJ)": 0.17, "rev-vdW-DF2": -0.05, "RPBE": -0.77}], "agreement": {"margin": 0.03, "all methods but RPBE": {"on_each_member's_sign": {"agree": 1, "disagree": 1}, "on_each_pair's_order": {"agree": 1, "disagree": 0}}, "all methods": {"on_each_member's_sign": {"agree": 0, "disagree": 2}, "on_each_pair's_order": {"agree": 1, "disagree": 0}}, "HSE06-D3(BJ) against r²SCAN+rVV10": {"on_each_member's_sign": {"agree": 1, "disagree": 0, "too_close_to_tell": 1}, "on_each_pair's_order": {"agree": 1, "disagree": 0}, "mean_difference": 0.19, "mean_absolute_difference_as_percent_of_the_mean_size": 43.7, "mean_absolute_difference_in_changes_between_members_as_percent_of_their_mean_size": 0.0}, "rev-vdW-DF2 against r²SCAN+rVV10": {"on_each_member's_sign": {"agree": 1, "disagree": 0, "too_close_to_tell": 1}, "on_each_pair's_order": {"agree": 1, "disagree": 0}, "mean_difference": -0.085, "mean_absolute_difference_as_percent_of_the_mean_size": 19.5, "mean_absolute_difference_in_changes_between_members_as_percent_of_their_mean_size": 12.6}, "RPBE against r²SCAN+rVV10": {"on_each_member's_sign": {"agree": 0, "disagree": 1, "too_close_to_tell": 1}, "on_each_pair's_order": {"agree": 1, "disagree": 0}, "mean_difference": -0.92, "mean_absolute_difference_as_percent_of_the_mean_size": 211.5, "mean_absolute_difference_in_changes_between_members_as_percent_of_their_mean_size": 39.1}}}]}